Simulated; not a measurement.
{"property": "wetting of a surface by a metal: the energies of its first pseudomorphic layers", "metal": "Rh", "substrate": "Au(110)", "series": ["Whole layers on Au(110), by the metal", "Whole layers of Rh, by the substrate"], "slab": "The slab was cut from the bulk crystal, and its lowest 3 atoms are held. Its cell has 11 atoms.", "method": "Plane-wave PAW DFT, with a dipole correction, a 17×12 k-mesh shifted off Γ and 0.15 eV of Gaussian smearing, from which the energies are extrapolated to none. r²SCAN+rVV10 (cutoff 450 eV) chose the structures. PBEsol (420 eV), rev-vdW-DF2 (420 eV) and RPBE (420 eV) relaxed those again wherever they give a value, with no wider search. Each of these has its own lattice constant. In the DFT code each final energy had a search for lower electronic states with collinear spins, which doesn't try every magnetic order. There is no spin–orbit, zero-point or thermal term, and no vibrations were calculated. The free atom is in each method's lowest state, which needn't be the real atom's.", "search": "Each layer has one atom in the face's smallest cell. It was relaxed from each deep hollow of the best stack so far. The stacks of two and three were also built whole on the clean slab, with each layer in either of its two deepest places, and relaxed. Each method then relaxed the best again from a shifted start with no symmetry, while the other places may be saddles. The buried layer began as the first, with its atom and the substrate's top one swapped. The face's smallest cell allows nothing with a longer period, such as a slightly denser or looser layer, a dislocation, a ripple, or an alloy or antiferromagnetic order within a layer, any of which could lie lower. The clean face is unreconstructed too, which favours wetting where the real one reconstructs.", "definitions": "A layer's energy is the best stack's with it less the best without it, for each atom, over the unstrained bulk metal. If the first is negative, a whole layer is lower than large islands on this bare surface, so the metal wets it in equilibrium. If it's positive, this pseudomorphic layer alone doesn't wet.", "known_errors": "This method missed our own mark against measurements. In r²SCAN+rVV10 the first layer's sign gave the observed growth in 29 of 35 pairs, and wrongly said 'wets' in 1 and 'does not wet' in 5, while guessing that metals alone are wetted gets 29. Most of the latter misses are cobalt's. Real growth needn't be in equilibrium, and no nitride or carbide was among those pairs. On twelve of their own faces, metals' layers, which should be zero, were within 0.04 eV of it (about 1% of their cohesive energies). The smallest cell can hold a layer that isn't stable. ", "doubts": ["Some of these results are doubtful; see the notes after them."], "layers'_energies_over_the_bulk_metal_eV": {"layer 1": {"r²SCAN+rVV10": 1.18, "PBEsol": 1.29, "rev-vdW-DF2": 1.24, "RPBE": 1.17}, "layer 2": {"r²SCAN+rVV10": 0.31, "PBEsol": 0.36, "rev-vdW-DF2": 0.38, "RPBE": 0.41}, "layer 3": {"r²SCAN+rVV10": 0.26, "PBEsol": 0.26, "rev-vdW-DF2": 0.23, "RPBE": 0.19}}, "agreement_on_the_sign": {"layer 1": "all 4 methods agree", "layer 2": "all 4 methods agree", "layer 3": "all 4 methods agree"}, "first_layer's_change_of_the_surface_energy_J_per_m2": {"r²SCAN+rVV10": 1.59, "PBEsol": 1.76, "rev-vdW-DF2": 1.65, "RPBE": 1.5}, "first_layer's_binding_against_free_atoms_eV": {"r²SCAN+rVV10": 4.61, "PBEsol": 5.38, "rev-vdW-DF2": 4.87, "RPBE": 3.82}, "first_layer_buried_under_the_substrate's_top_layer_over_lying_on_it_eV": {"r²SCAN+rVV10": -0.41, "PBEsol": -0.46, "rev-vdW-DF2": -0.43, "RPBE": -0.39}, "free_atom's_unpaired_electrons": {"r²SCAN+rVV10": 3.0, "PBEsol": 3.0, "rev-vdW-DF2": 3.0, "RPBE": 3.0}, "bulk_metal_cohesive_energy_eV": {"r²SCAN+rVV10": 5.79, "PBEsol": 6.68, "rev-vdW-DF2": 6.11, "RPBE": 4.99}, "in_r²SCAN+rVV10": {"surface_cell_ang": [[2.9, 0.0], [0.0, 4.101]], "bulk_metal": "fcc, with a = 3.788 Å", "principal_strains_of_the_layers_percent": {"against its own fcc (110)": [8.2, 8.2]}, "clean_slab": {"work_function_eV": 4.99}, "with 1 layer": {"neighbours_beneath_from_the_first_layer_up": ["1 Au at 2.67 Å and 4 Au at 2.69 Å, and straight above Au at a depth of 2.67 Å"], "bader_charges_from_the_first_layer_up_e": [0.14], "Hirshfeld_moments_from_the_first_layer_up_muB": [1.14], "top_layer's_d_band_centre_within_-10_to_8_eV_of_the_Fermi_level_eV": -1.44, "work_function_eV": 4.52, "atoms_ang": ["Au 0.000 0.000 2.000", "Au 1.450 2.050 3.450", "Au 0.000 0.000 4.900", "Au 1.450 2.050 6.351", "Au 0.000 0.000 7.796", "Au 1.450 2.050 9.252", "Au 0.000 0.000 10.694", "Au 1.450 2.050 12.146", "Au 0.000 0.000 13.607", "Au 1.450 2.050 14.988", "Au 0.000 0.000 16.698", "Rh 1.450 2.050 17.660"]}, "with 2 layers": {"neighbours_beneath_from_the_first_layer_up": ["1 Au at 2.93 Å and 4 Au at 2.96 Å, and straight above Au at a depth of 2.93 Å", "1 Au at 2.59 Å and 4 Rh at 2.71 Å, and straight above Au at a depth of 2.59 Å"], "best_stack_grown_layer_by_layer_over_this_one_eV": 0.33, "bader_charges_from_the_first_layer_up_e": [0.07, 0.03], "Hirshfeld_moments_from_the_first_layer_up_muB": [1.13, 1.38], "top_layer's_d_band_centre_within_-10_to_8_eV_of_the_Fermi_level_eV": -1.53, "work_function_eV": 4.7, "atoms_ang": ["Au 0.000 0.000 2.000", "Au 1.450 2.050 3.450", "Au 0.000 0.000 4.900", "Au 1.450 2.050 6.348", "Au 0.000 0.000 7.806", "Au 1.450 2.050 9.249", "Au 0.000 0.000 10.707", "Au 1.450 2.050 12.155", "Au 0.000 0.000 13.597", "Au 1.450 2.050 15.071", "Au 0.000 0.000 16.442", "Rh 1.450 2.050 18.006", "Rh 2.900 4.101 19.033"]}, "with 3 layers": {"neighbours_beneath_from_the_first_layer_up": ["1 Au at 2.74 Å and 4 Au at 2.79 Å, and straight above Au at a depth of 2.74 Å", "2 Rh at 2.56 Å", "4 Rh at 2.61 Å and 2 Rh at 2.67 Å"], "bader_charges_from_the_first_layer_up_e": [0.12, 0.02, -0.02], "Hirshfeld_moments_from_the_first_layer_up_muB": [0.82, 0.85, 1.16], "top_layer's_d_band_centre_within_-10_to_8_eV_of_the_Fermi_level_eV": -1.82, "work_function_eV": 5.01, "atoms_ang": ["Au 0.000 0.000 2.000", "Au 1.450 2.050 3.450", "Au 0.000 0.000 4.900", "Au 1.450 2.050 6.350", "Au 0.000 0.000 7.804", "Au 1.450 2.050 9.251", "Au 0.000 -0.001 10.707", "Au 1.450 2.049 12.151", "Au 0.000 -0.002 13.613", "Au 1.450 2.049 15.031", "Au 0.000 -0.002 16.554", "Rh 1.450 2.048 17.773", "Rh 1.450 4.098 19.309", "Rh 2.900 6.149 20.011"]}, "with the buried layer": {"top_atoms_ang": ["Au 0.000 0.000 13.611", "Au 1.450 2.050 15.012", "Rh 0.000 0.000 16.478", "Au 1.450 2.050 17.739"]}}, "notes_on_the_results": {"doubts": ["In r²SCAN+rVV10's stack of 3, the upper two layers differ in height by only 0.70 Å, and so are really one denser, buckled layer. The misfit strain of the open face doesn't describe it, and an energy that uses this stack includes that change of structure."]}, "run_times": ["r²SCAN+rVV10 relaxation of a bulk metal in the DFT code, 2 runs (1 atoms): 8 to 9 s each on 8 vCPUs (AMD EPYC).", "r²SCAN+rVV10 relaxation of a clean slab (11 atoms): 105 s on 16 vCPUs (AMD EPYC).", "r²SCAN+rVV10 relaxation of whole layers, with the search for lower states, in the DFT code, 17 runs (12 to 14 atoms): 361 to 2,662 s each on 8 vCPUs (AMD EPYC, AMD EPYC 9755, Intel Xeon).", "r²SCAN+rVV10 relaxation of whole layers from a shifted start, with no symmetry, in the DFT code, 7 runs (12 to 14 atoms): 141 to 981 s each on 8 vCPUs (AMD EPYC, Intel Xeon).", "PBEsol relaxation of a bulk metal in the DFT code, 2 runs (1 atoms): 7 to 8 s each on 8 vCPUs (AMD EPYC).", "PBEsol relaxation of a clean slab (11 atoms): 14 s on 16 vCPUs (AMD EPYC).", "PBEsol relaxation of whole layers, with the search for lower states, in the DFT code, 5 runs (12 to 14 atoms): 133 to 249 s each on 8 vCPUs (AMD EPYC).", "PBEsol relaxation of whole layers from a shifted start, with no symmetry, in the DFT code, 5 runs (12 to 14 atoms): 47 to 271 s each on 8 vCPUs (AMD EPYC, Intel Xeon).", "rev-vdW-DF2 relaxation of a bulk metal in the DFT code, 2 runs (1 atoms): 7 to 8 s each on 8 vCPUs (AMD EPYC).", "rev-vdW-DF2 relaxation of a clean slab (11 atoms): 14 s on 16 vCPUs (AMD EPYC).", "rev-vdW-DF2 relaxation of whole layers, with the search for lower states, in the DFT code, 5 runs (12 to 14 atoms): 126 to 496 s each on 8 vCPUs (AMD EPYC).", "rev-vdW-DF2 relaxation of whole layers from a shifted start, with no symmetry, in the DFT code, 5 runs (12 to 14 atoms): 131 to 213 s each on 8 vCPUs (AMD EPYC, Intel Xeon).", "RPBE relaxation of a bulk metal in the DFT code, 2 runs (1 atoms): 7 to 8 s each on 8 vCPUs (AMD EPYC).", "RPBE relaxation of a clean slab (11 atoms): 13 s on 16 vCPUs (AMD EPYC).", "RPBE relaxation of whole layers, with the search for lower states, in the DFT code, 5 runs (12 to 14 atoms): 96 to 146 s each on 8 vCPUs (AMD EPYC).", "RPBE relaxation of whole layers from a shifted start, with no symmetry, in the DFT code, 5 runs (12 to 14 atoms): 99 to 429 s each on 8 vCPUs (AMD EPYC, AMD EPYC 9755).", "r²SCAN+rVV10 single point of a clean slab, with the search for lower states, in the DFT code (11 atoms): 83 s on 16 vCPUs (AMD EPYC).", "r²SCAN+rVV10 states of a free atom in the DFT code (1 atoms): 35 s on 8 vCPUs (AMD EPYC).", "PBEsol single point of a clean slab, with the search for lower states, in the DFT code (11 atoms): 58 s on 16 vCPUs (AMD EPYC).", "PBEsol states of a free atom in the DFT code (1 atoms): 15 s on 8 vCPUs (AMD EPYC).", "rev-vdW-DF2 single point of a clean slab, with the search for lower states, in the DFT code (11 atoms): 54 s on 16 vCPUs (AMD EPYC).", "rev-vdW-DF2 states of a free atom in the DFT code (1 atoms): 26 s on 8 vCPUs (AMD EPYC).", "RPBE single point of a clean slab, with the search for lower states, in the DFT code (11 atoms): 54 s on 16 vCPUs (AMD EPYC).", "RPBE states of a free atom in the DFT code (1 atoms): 13 s on 8 vCPUs (AMD EPYC)."]}